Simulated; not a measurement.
{"title": "Diffusion of Ar through Mo₃Al, as an interstitial", "series": ["Ar in intermetallic compounds, between the sites", "Light impurities in Mo₃Al, between the sites"], "method": "Plane-wave PAW DFT in VASP 6.6.1, in a neutral periodic cell of the ideal crystal, of fixed size, with no spin–orbit coupling. The supercells have no spin, though PBEsol tested the guest's main structures for a moment. The learned potentials PET-MAD-S 1.6 and PET-OMat-S 1.0 proposed structures and shaped the optimiser's steps, and give none of the values. r²SCAN relaxed them with quicker settings: a coarse 2×2×2 k-mesh, a smearing of 0.2 eV, a cutoff of 400 eV, and softer PAW datasets, some with fewer semicore shells. Those also gave the guest's force constants, by central differences with the host held still. Its final energies are single points at 500 eV, with the recommended or harder datasets, on a 4×4×4 mesh in the coarse mesh's density (Harris's energy), extrapolated from a smearing of 0.1 eV to none. For those each structure was given any symmetry that it had within 0.1 Å, and stretched to those datasets' lattice, which was relaxed at 800 eV. r²SCAN+rVV10, PBEsol and RPBE gave single points at those structures on the coarse mesh, stretched to each one's own lattice (for r²SCAN+rVV10 only to first order, by the pressure), and take r²SCAN's correction for the mesh and its force constants. Each relaxed its own gases and elements.", "search": "Between them the potentials found 18 forms and tried 122 paths. r²SCAN's runs on those that could matter numbered 15 for single points, 3 for relaxations and 6 for searches for saddles. Each new saddle that converged was followed down to its ends. Twenty random cases were searched again, harder and from another seed but with the same potentials. They gave no path that was over 0.02 eV (1%) lower. The guest may push out a host atom that stays near, but the crystal has no other defect. In a real film, grain boundaries are often much faster than the lattice.", "definitions": "A migration barrier is the highest saddle of the lowest path found on which the guest can travel without end in those directions, over its lowest form. Directions are on the conventional cell's three axes. The diffusivity is a lone interstitial's, from harmonic transition-state theory for each hop found, summed over the crystal's network of them. It counts only the guest's own vibrations, and leaves out the host's, tunnelling, recrossing, expansion, melting and changes of phase. The theory fails where a barrier is under a few kT, and an error of 0.1 eV is 0.75 decades at 400 °C. The activation energy and D₀ are those of the tangent to ln D against 1/kT. The permeability is the interstitials' steady flux times a film's thickness, with 1 bar of each named gas on one side and no guest on the other. It assumes a dilute solution, surfaces in equilibrium with the gases, and that no compound of the guest forms, so under a reactive gas it's only a coefficient, to be scaled down to the guest's real activity. A relaxation volume is the defect's swelling of the crystal at a fixed shape: the rise in the cell's pressure times its volume, over the bulk modulus for an even scaling of the perfect crystal. A free crystal's can differ much where the crystal is anisotropic or its atoms shift under pressure, and a small one even in sign. The strain energy is roughly what the even swelling would release, and hasn't been taken off.", "known_errors": "We found no sound measurement for this sort of guest and host, so these values are unchecked. In tests, a still finer mesh moved barriers by up to 0.04 eV (3%) in eight cases, harder datasets at 600 eV by up to 0.01 eV (1%) in six, and a self-consistent density by as much in five. The fine mesh's own correction can be 0.2 eV (about 10%), so the path that the coarse one chose may not be quite the lowest. The cell's size wasn't tested. Relaxation volumes come from the coarse mesh, and were up to 12% off for five interstitials, and probably about 20% for copper's vacancy, though one doubtful test gave 50%. A hop that seemed to lie well under the highest had only one single point, which can miss its top.", "host": {"name": "Mo₃Al", "structure": "Cr₃Si type (A15)", "space_group": "Pm-3n (223)", "r²SCAN lattice constants, Å": [4.952, 4.952, 4.952], "r²SCAN bulk modulus, under a uniform stretch with no relaxation, GPa": 235, "supercell": "128 sites, about 14 Å or more from their images", "formation energy, eV per atom": {"r²SCAN": -0.26, "r²SCAN+rVV10": -0.25, "PBEsol": -0.24, "RPBE": -0.24}, "r²SCAN mean Bader charges, e": {"Mo": -0.4, "Al": 1.19}}, "traps": "In r²SCAN, the Al vacancy binds this guest by 6.19 eV. In r²SCAN, the Mo vacancy binds this guest by 6.62 eV. With vacancies in equilibrium, r²SCAN has at most about 10^-25 of the guests as interstitials at 400 °C. So a measured diffusivity would be that much lower, unless the guest moves faster with vacancies, which wasn't calculated. Such traps lower the effective diffusivity, but not the steady permeation by interstitials.", "values": {"migration barrier in all three dimensions, eV": {"static": {"r²SCAN": 0.37, "r²SCAN+rVV10": 0.38, "PBEsol": 0.43, "RPBE": 0.42}, "with zero-point energies": {"r²SCAN": 0.36, "r²SCAN+rVV10": 0.37, "PBEsol": 0.43, "RPBE": 0.41}}, "agreement": "r²SCAN, r²SCAN+rVV10, PBEsol and RPBE put the lowest static barrier from 0.37 to 0.43 eV, a spread of 16% of r²SCAN's value.", "diffusivity": {"log₁₀ D, with D in m²/s": {"100 °C": {"r²SCAN": -11.9, "r²SCAN+rVV10": -11.9, "PBEsol": -12.7, "RPBE": -12.5}, "400 °C": {"r²SCAN": -9.6, "r²SCAN+rVV10": -9.7, "PBEsol": -10.1, "RPBE": -10.0}, "800 °C": {"r²SCAN": -8.6, "r²SCAN+rVV10": -8.6, "PBEsol": -8.9, "RPBE": -8.8}}, "activation energy at 400 °C, eV": {"r²SCAN": 0.37, "r²SCAN+rVV10": 0.38, "PBEsol": 0.43, "RPBE": 0.42}, "log₁₀ D₀ at 400 °C, with D₀ in m²/s": {"r²SCAN": -6.8, "r²SCAN+rVV10": -6.8, "PBEsol": -6.8, "RPBE": -6.8}}, "log₁₀ of the permeability, in atoms m⁻¹ s⁻¹": {"under Ar": {"100 °C": {"r²SCAN": -161.9, "r²SCAN+rVV10": -160.6, "PBEsol": -153.4, "RPBE": -160.8}, "400 °C": {"r²SCAN": -83.1, "r²SCAN+rVV10": -82.4, "PBEsol": -78.4, "RPBE": -82.5}, "800 °C": {"r²SCAN": -46.5, "r²SCAN+rVV10": -46.1, "PBEsol": -43.6, "RPBE": -46.2}}}}, "the lowest form, in r²SCAN": {"form": "The guest lies 1.75 Å from the nearest site, which is one of Mo.", "guest's nearest atoms' distances, Å": {"Mo": [2.23, 2.23, 2.23], "Al": [2.42, 2.42]}, "guest's Bader charge, e": -0.62, "guest's Bader volume, Å³": 13.1, "quanta of the guest's vibrations, meV": [19, 48, 48], "relaxation volume, Å³": 23.3, "strain energy of the fixed cell, eV": 0.2, "atoms around the guest (x y z from it, Å)": "Mo 1.58 1.58 0.00; Mo 0.00 -1.58 -1.58; Mo -1.58 0.00 1.58; Al -1.40 1.40 -1.40; Al 1.40 -1.40 1.40; Mo 1.27 1.23 -2.51; Mo 2.51 -1.23 -1.27; Mo 1.23 1.27 2.51; Mo -1.23 2.51 1.27; Mo -2.51 -1.27 -1.23; Mo -1.27 -2.51 1.23"}, "the highest saddle for travel in all three dimensions, in r²SCAN": {"on a hop in which": "the guest moves 1.33 Å", "form": "The guest lies 1.48 Å from the nearest site, which is one of Al.", "guest's nearest atoms' distances, Å": {"Al": [2.1], "Mo": [2.2, 2.24, 2.43, 2.56]}, "guest's Bader charge, e": -0.6, "guest's Bader volume, Å³": 13.0, "quanta of the guest's vibrations across the path, meV": [44, 53], "relaxation volume, Å³": 23.4, "strain energy of the fixed cell, eV": 0.21, "atoms around the guest (x y z from it, Å)": "Al -1.61 -1.22 0.58; Mo 0.10 2.14 0.52; Mo 1.70 -1.09 -0.97; Mo 1.47 -0.94 1.69; Mo -1.22 0.38 -2.22; Mo -2.41 1.70 0.42; Al 1.36 1.64 -2.09; Mo 2.61 1.60 0.39; Mo -1.17 0.41 2.93; Mo -1.14 -2.12 -2.10; Mo 0.11 -3.39 0.39"}, "path": {"about": "These hops can be repeated without end, with any steps between forms that differ by under 0.35 Å, which are taken to have no barrier and aren't listed. Energies here are r²SCAN's with the quicker settings, which can be 0.1 eV or more off, over form A, which is the lowest. A form with no energy wasn't fully relaxed in DFT, and its shape may be a learned potential's.", "forms": {"A": {"energy, eV": 0.0, "form": "The guest lies 1.75 Å from the nearest site, which is one of Mo.", "guest's nearest atoms' distances, Å": {"Mo": [2.23, 2.23, 2.23], "Al": [2.42, 2.42]}}, "B": {"energy, eV": null, "form": "The guest lies 1.45 Å from the nearest site, which is one of Al.", "guest's nearest atoms' distances, Å": {"Al": [2.08], "Mo": [2.2, 2.24, 2.24]}}}, "hops": [{"from": "A", "to": "B", "in which": "the guest moves 1.33 Å", "top, eV": 0.36}, {"from": "B", "to": "A", "in which": "the guest moves 1.33 Å", "top, eV": 0.36}]}, "run_times": ["a perfect crystal, relaxed in r²SCAN in VASP, 4 runs (1 to 8 atoms): 50 to 393 s each on 32 vCPUs (AMD EPYC, Intel Xeon).", "a perfect crystal, relaxed in PBEsol in VASP, 3 runs (1 to 8 atoms): 27 to 182 s each on 32 vCPUs (AMD EPYC).", "a perfect crystal, relaxed in RPBE in VASP, 3 runs (1 to 8 atoms): 27 to 259 s each on 32 vCPUs (AMD EPYC, Intel Xeon).", "a perfect crystal, relaxed in r²SCAN+rVV10 in VASP, 3 runs (1 to 8 atoms): 50 to 359 s each on 32 vCPUs (AMD EPYC, Intel Xeon).", "a reference gas, relaxed in r²SCAN in VASP, with its vibrations (1 atoms): 55 s on 16 vCPUs (AMD EPYC).", "a reference gas, relaxed in PBEsol in VASP, with its vibrations (1 atoms): 25 s on 16 vCPUs (Intel Xeon).", "a reference gas, relaxed in RPBE in VASP, with its vibrations (1 atoms): 31 s on 16 vCPUs (AMD EPYC).", "a reference gas, relaxed in r²SCAN+rVV10 in VASP, with its vibrations (1 atoms): 80 s on 16 vCPUs (Intel Xeon).", "single points in r²SCAN and r²SCAN+rVV10 in VASP, with Bader charges by critic2, and r²SCAN's levels on the fine mesh, 3 runs (128 to 129 atoms): 4,855 to 12,476 s each on 32 vCPUs (AMD EPYC, Intel Xeon).", "a PBEsol single point in VASP, on the coarse mesh, 3 runs (128 to 129 atoms): 1,468 to 1,859 s each on 16 vCPUs (AMD EPYC, Intel Xeon).", "a RPBE single point in VASP, on the coarse mesh, 3 runs (128 to 129 atoms): 1,434 to 1,894 s each on 16 vCPUs (AMD EPYC, Intel Xeon).", "a search for forms and paths with the learned potential PET-MAD-S 1.6, which only proposes structures (129 atoms): 2,541 s on 8 vCPUs (AMD EPYC).", "a search for forms and paths with the learned potential PET-OMat-S 1.0, which only proposes structures (129 atoms): 776 s on 8 vCPUs (AMD EPYC).", "the choice of the next runs, with any further paths from the learned potential PET-MAD-S 1.6, 6 runs: 2 to 55 s each on 4 vCPUs (AMD EPYC, Intel Xeon).", "a r²SCAN single point in VASP, to screen a proposed structure, 15 runs (129 atoms): 1,276 to 5,859 s each on 16 vCPUs (AMD EPYC, Intel Xeon).", "a r²SCAN relaxation in VASP, with the guest's force constants, 3 runs (129 atoms): 7,839 to 16,135 s each on 32 vCPUs (AMD EPYC).", "a r²SCAN search for a saddle in VASP, with the guest's force constants and a descent to its ends, 5 runs (129 atoms): 3,546 to 14,448 s each on 32 vCPUs (AMD EPYC, Intel Xeon).", "a r²SCAN search for a saddle in VASP, from an elastic band, with the guest's force constants and a descent to its ends (129 atoms): 22,606 s on 32 vCPUs (Intel Xeon).", "PBEsol single points in VASP, with and without spin, 2 runs (129 atoms): 3,297 to 4,652 s each on 16 vCPUs (AMD EPYC)."]}